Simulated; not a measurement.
{"subject": "Diffusion of the Ni vacancy along the Σ5 (310)[001] symmetric tilt boundary of NiAl (CsCl type)", "series": ["Vacancies, alone or with a guest, diffusing along the Σ5 (310)[001] symmetric tilt boundary of NiAl (CsCl type), in which the moving element changes", "Diffusion of the Ni vacancy along grain boundaries of NiAl (CsCl type), in which the boundary changes"], "method": "Plane-wave PAW r²SCAN, at a cutoff of 480 eV, with no spin–orbit coupling, zero-point energy, tunnelling or entropy. The periodic cell has 168 sites and one defect, 8.6 Å from its images. Its size is fixed, as are the atoms at its second boundary, 13.1 Å away. The perfect crystal's cell has 128 sites, and meshes that are about as dense. A learned potential proposed the defect's forms and the hops between them, some of several atoms at once, within about 4.5 Å of the boundary. An optimiser of ours then relaxed on r²SCAN's forces the forms that might be lowest, and the forms and saddles of the lowest routes, aiming at 0.03 eV/Å, on 5 k-points and with a Gaussian smearing of 0.25 eV. Those runs had no spin. Each relaxed hop was traced from end to end, in steps that move no atom by more than about 1 Å, so a short one may have no points but its ends and its top. No frequencies were calculated. Each energy is a single point on 28 k-points, with a search for lower electronic states, extrapolated from a smearing of 0.15 eV. There the program solves a few k-points and interpolates to the rest, and the search's trials take a coarser mesh. The other methods are such single points on r²SCAN's deciding structures, on 28 k-points, scaled to their own volume of NiAl: PBEsol (360 eV, lengths × 0.9993) and RPBE (360 eV, lengths × 1.0186). Lengths, charges and moments are r²SCAN's. A route is a chain of hops that carries the defect on without end, at least partly along the named direction, and its migration barrier is its highest point over that defect's lowest form. Either element could hop into the vacancy, making antisites near it (up to three in the search's starts), so the defect is any such group that lacks one Ni atom, and it travels whole. Routes that need a second vacancy are left out. The clean boundary has the crystal's composition, and a strongly bound defect may mean that a real one doesn't. Each migration barrier counts from the lowest state in its own cell, so where the boundary binds the mover it can have a higher one than the crystal and still carry more.", "known_errors": "In random cases without a gap, a second search, twice as hard and on another potential, changed the easiest direction's value by 0.03 eV on average (2% of the mean value), and by over 0.1 eV in 4 of 32, and the other direction's by 0.02 eV on average (1% of the mean value), and by over 0.1 eV in 3 of 32. In tests, mostly of metals' grain boundaries, a new search in a cell of about twice the area changed the easiest direction's value by 0.15 eV on average (8% of the mean value), and by over 0.1 eV in 7 of 12, and the other direction's by 0.13 eV on average (6% of the mean value), and by over 0.1 eV in 3 of 11. One ordered boundary or interface at 0 K isn't a real one, which is more disordered and has many routes. ", "lab_check": "Too few measurements could be compared to pass or fail our migration barriers in conducting compounds. The mean error of r²SCAN was 1.56 eV for 3 loosely measured activation energies of guests in films of TiN (205% of their size, with all of ours too high). Such measurements disagree widely, and a film may have open gaps between its grains.", "clean_boundary": {"method": "r²SCAN", "crystal": "CsCl type", "sigma": 5, "disorientation_deg": 36.87, "energy_J_m2": 1.22, "excess_volume_A": 0.39, "work_of_separation_J_m2": 3.52, "roomiest_hole_radius_A": 2.18, "roomiest_hole_radius_in_the_bulk_A": 1.6, "repeat_in_coincidence_cells": 1, "found_by": "A search of 664 trials on interatomic potentials, ranked by the learned PET-MAD, varied the grains' slide, the boundary's number of atoms and its repeat, at the crystal's composition. r²SCAN relaxed the lowest candidates, and this is the lowest of those that ended soundly, or the simplest that ties with it."}, "in_the_perfect_crystal": [{"defect": "the Ni vacancy", "searched": {"PET-MAD": {"starts": 131, "forms": 58, "paths": 58}, "r²SCAN": {"forms": 8, "paths": 1, "further_tops_looked_at": 1}}, "forms": [{"form": "A", "emptiest_Ni_site_before_it_was_emptied": {"neighbours_A": {"Al": [2.48, 2.48, 2.48, 2.48, 2.48, 2.48, 2.48, 2.48], "Ni": [2.86, 2.86, 2.86, 2.86, 2.86, 2.86]}, "next_atom_beyond_those_A": 4.05, "Voronoi_volume_A3": 11.7}, "nearest_atom_to_that_site_now_A": 2.42, "over_the_lowest_form_eV": {"r²SCAN": 0.0}}, {"form": "B", "antisites": ["Al on Ni, 5.0 Å from the empty site", "Ni on Al, 2.5 Å from the empty site"], "element_of_the_empty_site": "Ni", "emptiest_Ni_site_before_it_was_emptied": {"neighbours_A": {"Al": [2.48, 2.48, 2.48, 2.48, 2.48, 2.48, 2.48, 2.48], "Ni": [2.86, 2.86, 2.86, 2.86, 2.86, 2.86]}, "next_atom_beyond_those_A": 4.05, "Voronoi_volume_A3": 11.7}, "nearest_atom_to_that_site_now_A": 2.22, "over_the_lowest_form_eV": {"r²SCAN": 2.16}}, {"form": "C", "antisites": ["Al on Ni, 4.0 Å from the empty site", "Ni on Al, 2.5 Å from the empty site"], "element_of_the_empty_site": "Ni", "emptiest_Ni_site_before_it_was_emptied": {"neighbours_A": {"Al": [2.48, 2.48, 2.48, 2.48, 2.48, 2.48, 2.48, 2.48], "Ni": [2.86, 2.86, 2.86, 2.86, 2.86, 2.86]}, "next_atom_beyond_those_A": 4.05, "Voronoi_volume_A3": 11.7}, "nearest_atom_to_that_site_now_A": 2.24, "over_the_lowest_form_eV": {"r²SCAN": 2.18}}, {"form": "D", "antisites": ["Al on Ni, 5.0 Å from the empty site", "Ni on Al, 4.7 Å from the empty site"], "element_of_the_empty_site": "Ni", "emptiest_Ni_site_before_it_was_emptied": {"neighbours_A": {"Al": [2.48, 2.48, 2.48, 2.48, 2.48, 2.48, 2.48, 2.48], "Ni": [2.86, 2.86, 2.86, 2.86, 2.86, 2.86]}, "next_atom_beyond_those_A": 4.05, "Voronoi_volume_A3": 11.7}, "nearest_atom_to_that_site_now_A": 2.21, "over_the_lowest_form_eV": {"r²SCAN": 2.27}}, {"form": "E", "antisites": ["Al on Ni, 4.0 Å from the empty site", "Ni on Al, 4.7 Å from the empty site"], "element_of_the_empty_site": "Ni", "emptiest_Ni_site_before_it_was_emptied": {"neighbours_A": {"Al": [2.48, 2.48, 2.48, 2.48, 2.48, 2.48, 2.48, 2.48], "Ni": [2.86, 2.86, 2.86, 2.86, 2.86, 2.86]}, "next_atom_beyond_those_A": 4.05, "Voronoi_volume_A3": 11.7}, "nearest_atom_to_that_site_now_A": 2.35, "over_the_lowest_form_eV": {"r²SCAN": 2.28}}, {"form": "F", "antisites": ["Al on Ni, 2.9 Å from the empty site", "Ni on Al, 2.5 Å from the empty site"], "element_of_the_empty_site": "Ni", "emptiest_Ni_site_before_it_was_emptied": {"neighbours_A": {"Al": [2.48, 2.48, 2.48, 2.48, 2.48, 2.48, 2.48, 2.48], "Ni": [2.86, 2.86, 2.86, 2.86, 2.86, 2.86]}, "next_atom_beyond_those_A": 4.05, "Voronoi_volume_A3": 11.7}, "nearest_atom_to_that_site_now_A": 2.31, "over_the_lowest_form_eV": {"r²SCAN": 2.4}}, {"form": "G", "antisites": ["Al on Ni, 2.9 Å from the empty site", "Ni on Al, 4.7 Å from the empty site"], "element_of_the_empty_site": "Ni", "emptiest_Ni_site_before_it_was_emptied": {"neighbours_A": {"Al": [2.48, 2.48, 2.48, 2.48, 2.48, 2.48, 2.48, 2.48], "Ni": [2.86, 2.86, 2.86, 2.86, 2.86, 2.86]}, "next_atom_beyond_those_A": 4.05, "Voronoi_volume_A3": 11.7}, "nearest_atom_to_that_site_now_A": 2.43, "over_the_lowest_form_eV": {"r²SCAN": 2.49}}, {"form": "H", "antisites": ["Al on Ni, 5.0 Å from the empty site", "Ni on Al, 2.5 Å from the empty site"], "element_of_the_empty_site": "Ni", "emptiest_Ni_site_before_it_was_emptied": {"neighbours_A": {"Al": [2.48, 2.48, 2.48, 2.48, 2.48, 2.48, 2.48, 2.48], "Ni": [2.86, 2.86, 2.86, 2.86, 2.86, 2.86]}, "next_atom_beyond_those_A": 4.05, "Voronoi_volume_A3": 11.7}, "nearest_atom_to_that_site_now_A": 2.07, "over_the_lowest_form_eV": {"r²SCAN": 2.59}}], "main_hops": [{"hop": 1, "between_forms": ["A", "A"], "atoms_that_move_A": [["Ni", 2.95]], "Ni_at_the_top": {"neighbours_A": {"Al": [2.23, 2.25, 2.25, 2.27]}, "next_atom_beyond_those_A": 3.16, "Voronoi_volume_A3": 15.3}, "top_over_its_two_ends_eV": {"r²SCAN": [2.79, 2.79]}, "top_over_the_lowest_form_eV": {"r²SCAN": 2.79}}], "lowest_route_in_any_direction": {"hops_in_a_repeat": 1, "repeat_A": 2.86, "highest_hop": 1, "migration_barrier_eV": {"r²SCAN": 2.79, "PBEsol": 2.64, "RPBE": 2.38}}}], "at_the_boundary": [{"defect": "the Ni vacancy", "searched": {"PET-MAD": {"starts": 788, "forms": 262, "paths": 336}, "r²SCAN": {"forms": 11, "paths": 6, "further_tops_looked_at": 3}}, "forms": [{"form": "A", "emptiest_Ni_site_before_it_was_emptied": {"height_A": 2.97, "neighbours_A": {"Al": [2.41, 2.41, 2.44, 2.44, 2.5, 2.5, 2.53, 2.53], "Ni": [2.76, 2.86, 2.86, 2.87, 2.96, 3.06]}, "next_atom_beyond_those_A": 3.98, "Voronoi_volume_A3": 11.7}, "nearest_atom_to_that_site_now_A": 2.28, "over_the_lowest_form_eV": {"r²SCAN": 0.0}}, {"form": "B", "emptiest_Ni_site_before_it_was_emptied": {"height_A": 1.18, "neighbours_A": {"Ni": [2.36, 2.74, 2.75, 2.86, 2.86], "Al": [2.41, 2.41, 2.44, 2.44, 2.59, 2.59]}, "next_atom_beyond_those_A": 3.1, "Voronoi_volume_A3": 12.6}, "nearest_atom_to_that_site_now_A": 2.18, "over_the_lowest_form_eV": {"r²SCAN": 0.06}}, {"form": "C", "emptiest_Ni_site_before_it_was_emptied": {"height_A": 2.01, "neighbours_A": {"Al": [2.45, 2.45, 2.46, 2.46, 2.52, 2.52, 2.6, 2.6], "Ni": [2.75, 2.85, 2.86, 2.86, 2.96]}, "next_atom_beyond_those_A": 3.97, "Voronoi_volume_A3": 12.3}, "nearest_atom_to_that_site_now_A": 2.34, "over_the_lowest_form_eV": {"r²SCAN": 0.13}}, {"form": "D", "emptiest_Ni_site_before_it_was_emptied": {"height_A": 3.73, "neighbours_A": {"Al": [2.47, 2.47, 2.49, 2.49, 2.51, 2.51, 2.52, 2.52], "Ni": [2.74, 2.76, 2.86, 2.86, 2.91, 2.94]}, "next_atom_beyond_those_A": 3.96, "Voronoi_volume_A3": 11.9}, "nearest_atom_to_that_site_now_A": 2.38, "over_the_lowest_form_eV": {"r²SCAN": 0.17}}, {"form": "E", "emptiest_Ni_site_before_it_was_emptied": {"height_A": 0.0, "neighbours_A": {"Al": [2.55, 2.55, 2.55, 2.55, 2.56, 2.56, 2.56, 2.56], "Ni": [2.86, 2.86, 3.06, 3.06, 3.1, 3.1]}, "next_atom_beyond_those_A": 4.09, "Voronoi_volume_A3": 13.4}, "nearest_atom_to_that_site_now_A": 2.51, "over_the_lowest_form_eV": {"r²SCAN": 0.37}}, {"form": "F", "antisites": ["Ni on Al, 2.6 Å from the empty site"], "atoms_between_sites": ["Al"], "element_of_the_empty_site": "Ni", "emptiest_Ni_site_before_it_was_emptied": {"height_A": 1.18, "neighbours_A": {"Ni": [2.36, 2.74, 2.75, 2.86, 2.86], "Al": [2.41, 2.41, 2.44, 2.44, 2.59, 2.59]}, "next_atom_beyond_those_A": 3.1, "Voronoi_volume_A3": 12.6}, "nearest_atom_to_that_site_now_A": 1.35, "host_atoms_well_off_their_sites": 1, "over_the_lowest_form_eV": {"r²SCAN": 0.71}}, {"form": "G", "antisites": ["Ni on Al, 3.8 Å from the empty site"], "atoms_between_sites": ["Al"], "element_of_the_empty_site": "Ni", "emptiest_Ni_site_before_it_was_emptied": {"height_A": 1.18, "neighbours_A": {"Ni": [2.36, 2.74, 2.75, 2.86, 2.86], "Al": [2.41, 2.41, 2.44, 2.44, 2.59, 2.59]}, "next_atom_beyond_those_A": 3.1, "Voronoi_volume_A3": 12.6}, "nearest_atom_to_that_site_now_A": 1.74, "host_atoms_well_off_their_sites": 1, "over_the_lowest_form_eV": {"r²SCAN": 0.81}}, {"form": "H", "antisites": ["Al on Ni, 5.0 Å from the empty site", "Ni on Al, 2.4 Å from the empty site"], "element_of_the_empty_site": "Ni", "emptiest_Ni_site_before_it_was_emptied": {"height_A": 2.97, "neighbours_A": {"Al": [2.41, 2.41, 2.44, 2.44, 2.5, 2.5, 2.53, 2.53], "Ni": [2.76, 2.86, 2.86, 2.87, 2.96, 3.06]}, "next_atom_beyond_those_A": 3.98, "Voronoi_volume_A3": 11.7}, "nearest_atom_to_that_site_now_A": 2.04, "over_the_lowest_form_eV": {"r²SCAN": 0.81}}, {"form": "I", "antisites": ["Al on Ni, 4.1 Å from the empty site", "Ni on Al, 2.5 Å from the empty site"], "element_of_the_empty_site": "Ni", "emptiest_Ni_site_before_it_was_emptied": {"height_A": 2.01, "neighbours_A": {"Al": [2.45, 2.45, 2.46, 2.46, 2.52, 2.52, 2.6, 2.6], "Ni": [2.75, 2.85, 2.86, 2.86, 2.96]}, "next_atom_beyond_those_A": 3.97, "Voronoi_volume_A3": 12.3}, "nearest_atom_to_that_site_now_A": 2.25, "over_the_lowest_form_eV": {"r²SCAN": 1.42}}, {"form": "J", "antisites": ["Al on Ni, 4.1 Å from the empty site", "Ni on Al, 2.6 Å from the empty site"], "element_of_the_empty_site": "Ni", "emptiest_Ni_site_before_it_was_emptied": {"height_A": 0.0, "neighbours_A": {"Al": [2.55, 2.55, 2.55, 2.55, 2.56, 2.56, 2.56, 2.56], "Ni": [2.86, 2.86, 3.06, 3.06, 3.1, 3.1]}, "next_atom_beyond_those_A": 4.09, "Voronoi_volume_A3": 13.4}, "nearest_atom_to_that_site_now_A": 2.39, "over_the_lowest_form_eV": {"r²SCAN": 1.81}}], "main_hops": [{"hop": 1, "between_forms": ["B", "B"], "atoms_that_move_A": [["Ni", 2.97]], "Ni_at_the_top": {"height_A": 0.53, "neighbours_A": {"Al": [2.23, 2.48, 2.55, 2.61], "Ni": [2.27, 2.46, 2.67]}, "next_atom_beyond_those_A": 2.94, "Voronoi_volume_A3": 14.3}, "top_over_its_two_ends_eV": {"r²SCAN": [1.25, 1.25]}, "top_over_the_lowest_form_eV": {"r²SCAN": 1.31}}, {"hop": 2, "between_forms": ["B", "C"], "atoms_that_move_A": [["Ni", 2.88]], "Ni_at_the_top": {"height_A": 1.37, "neighbours_A": {"Al": [2.3, 2.3, 2.3, 2.3], "Ni": [2.65]}, "next_atom_beyond_those_A": 3.13, "Voronoi_volume_A3": 15.2}, "top_over_its_two_ends_eV": {"r²SCAN": [1.84, 1.76]}, "top_over_the_lowest_form_eV": {"r²SCAN": 1.9}}, {"hop": 3, "between_forms": ["I", "E"], "atoms_that_move_A": [["Al", 2.68], ["Ni", 2.53]], "Al_at_the_top": {"height_A": 0.58, "neighbours_A": {"Ni": [2.38, 2.47, 2.48], "Al": [2.47, 2.49, 2.6]}, "next_atom_beyond_those_A": 2.89, "Voronoi_volume_A3": 15.0}, "top_over_its_two_ends_eV": {"r²SCAN": [0.73, 1.78]}, "top_over_the_lowest_form_eV": {"r²SCAN": 2.15}}, {"hop": 4, "between_forms": ["I", "J"], "atoms_that_move_A": [["Al", 2.54], ["Al", 2.22]], "Al_at_the_top": {"height_A": 0.69, "neighbours_A": {"Ni": [2.35, 2.35, 2.45], "Al": [2.49, 2.51, 2.71, 2.86, 2.87]}, "next_atom_beyond_those_A": 3.05, "Voronoi_volume_A3": 15.1}, "top_over_its_two_ends_eV": {"r²SCAN": [0.83, 0.44]}, "top_over_the_lowest_form_eV": {"r²SCAN": 2.25}}, {"hop": 5, "between_forms": ["C", "J"], "atoms_that_move_A": [["Ni", 2.46], ["Al", 2.28]], "Ni_at_the_top": {"height_A": 0.8, "neighbours_A": {"Al": [2.27, 2.41, 2.43, 2.44, 2.9], "Ni": [2.39, 2.63, 2.86]}, "next_atom_beyond_those_A": 3.21, "Voronoi_volume_A3": 14.5}, "top_over_its_two_ends_eV": {"r²SCAN": [2.23, 0.55]}, "top_over_the_lowest_form_eV": {"r²SCAN": 2.36}}], "lowest_route_along_[001]": {"hops_in_a_repeat": 1, "repeat_A": {"[001]": 2.86, "[1-30]": 0.0}, "highest_hop": 1, "migration_barrier_eV": {"r²SCAN": 1.31, "PBEsol": 1.23, "RPBE": 1.11}}, "lowest_route_along_[1-30]": {"hops_in_a_repeat": 5, "repeat_A": {"[001]": 0.0, "[1-30]": 9.06}, "highest_hop": 5, "migration_barrier_eV": {"r²SCAN": 2.36, "PBEsol": 2.25, "RPBE": 2.06}}}], "result": {"in the perfect crystal": {"migration_barrier_eV": {"r²SCAN": 2.79, "PBEsol": 2.64, "RPBE": 2.38}}, "along [001]": {"migration_barrier_eV": {"r²SCAN": 1.31, "PBEsol": 1.23, "RPBE": 1.11}}, "along [1-30]": {"migration_barrier_eV": {"r²SCAN": 2.36, "PBEsol": 2.25, "RPBE": 2.06}}, "segregation_energy_eV_negative_if_bound": {"r²SCAN": -0.07, "PBEsol": -0.07, "RPBE": -0.06}, "easiest_top_over_the_lowest_state_in_the_perfect_crystal_eV": {"r²SCAN": 1.24, "PBEsol": 1.17, "RPBE": 1.06}, "easiest_direction_less_the_perfect_crystal_eV": {"r²SCAN": -1.48, "PBEsol": -1.41, "RPBE": -1.27}, "agreement": "The methods agree on the sign. In r²SCAN, PBEsol and RPBE the migration barrier is lower along the boundary. They span 0.21 eV, or 14% of the largest.", "with_the_segregation_energy_counted": {"about": "That difference plus the segregation energy is the change in the activation energy of the flux that this defect carries, while it's dilute and in equilibrium with the perfect crystal. A strongly bound one soon fills its sites, and then gains less. Another defect may carry more.", "easiest_direction_less_the_perfect_crystal_eV": {"r²SCAN": -1.55, "PBEsol": -1.47, "RPBE": -1.32}, "agreement": "The methods agree on the sign. In r²SCAN, PBEsol and RPBE that flux has a lower activation energy along the boundary. They span 0.23 eV, or 15% of the largest."}, "log10_rates": {"about": "The common logarithm of (kT/h) exp(−E/kT), per second, with that migration barrier as E. The prefactor is assumed, and entropies and correlation are left out, so it may be off by a few powers of ten. It's for a defect that is already there.", "at_100_C": {"easiest direction": {"r²SCAN": -4.8, "PBEsol": -3.7, "RPBE": -2.1, "spread": 2.7}, "perfect crystal": {"r²SCAN": -24.8, "PBEsol": -22.8, "RPBE": -19.3, "spread": 5.5}}, "at_400_C": {"easiest direction": {"r²SCAN": 3.3, "PBEsol": 3.9, "RPBE": 4.8, "spread": 1.5}, "perfect crystal": {"r²SCAN": -7.7, "PBEsol": -6.6, "RPBE": -4.7, "spread": 3.0}}}}, "structures": {"of": "the Ni vacancy, at the boundary, relaxed in r²SCAN", "cell_A": [[8.5913, 0.0, 0.0], [0.0, 9.056, 0.0], [0.0, 0.0, 26.1439]], "boundary_at_z_A": 13.07, "symbols": "Al Al Al Al Al Al Al Al Al Al Al Al Al Al Al Ni Ni Ni Ni Ni Ni Ni Ni Ni Al Al Al Al Al Al Al Al Al Al Al Al Al Al Al Al Al Al Al Al Al Al Al Al Al Al Al Al Al Al Al Al Al Al Al Al Al Al Al Al Al Al Al Al Al Al Al Al Al Al Al Al Al Al Al Al Al Al Al Al Al Al Al Al Al Al Al Al Al Ni Ni Ni Ni Ni Ni Ni Ni Ni Ni Ni Ni Ni Ni Ni Ni Ni Ni Ni Ni Ni Ni Ni Ni Ni Ni Ni Ni Ni Ni Ni Ni Ni Ni Ni Ni Ni Ni Ni Ni Ni Ni Ni Ni Ni Ni Ni Ni Ni Ni Ni Ni Ni Ni Ni Ni Ni Ni Ni Ni Ni Ni Ni Ni Ni Ni Ni Ni Ni Ni Ni Ni Ni Ni", "lowest_form_A": [[1.43, 5.4, 0.0], [1.43, 2.71, 1.27], [1.43, 0.0, 1.85], [1.43, 0.0, 24.29], [1.43, 2.71, 24.87], [4.3, 5.4, 0.0], [4.3, 2.71, 1.27], [4.3, 0.0, 1.85], [4.3, 0.0, 24.29], [4.3, 2.71, 24.87], [7.16, 5.4, 0.0], [7.16, 2.71, 1.27], [7.16, 0.0, 1.85], [7.16, 0.0, 24.29], [7.16, 2.71, 24.87], [0.0, 1.01, 0.0], [0.0, 7.2, 1.18], [0.0, 7.2, 24.96], [2.86, 1.01, 0.0], [2.86, 7.2, 1.18], [2.86, 7.2, 24.96], [5.73, 1.01, 0.0], [5.73, 7.2, 1.18], [5.73, 7.2, 24.96], [1.43, 6.34, 2.92], [1.43, 3.62, 3.86], [1.43, 0.89, 4.76], [1.43, 7.28, 5.59], [1.44, 4.53, 6.53], [1.44, 1.8, 7.48], [1.39, 8.13, 8.42], [1.42, 5.45, 9.22], [1.45, 2.73, 10.15], [1.43, 9.06, 11.18], [1.37, 6.41, 11.72], [1.44, 3.66, 13.06], [1.45, 6.35, 14.31], [1.44, 9.06, 14.92], [1.43, 2.72, 15.98], [1.43, 5.44, 16.91], [1.43, 8.16, 17.79], [1.44, 1.79, 18.65], [1.43, 4.53, 19.6], [1.43, 7.27, 20.55], [1.43, 0.89, 21.4], [1.43, 3.62, 22.29], [1.43, 6.34, 23.23], [4.3, 6.34, 2.92], [4.3, 3.62, 3.86], [4.3, 0.89, 4.76], [4.3, 7.27, 5.6], [4.3, 4.54, 6.54], [4.3, 1.79, 7.49], [4.3, 8.17, 8.33], [4.3, 5.43, 9.22], [4.3, 2.73, 10.16], [4.3, 9.07, 11.22], [4.3, 6.34, 11.81], [4.3, 3.67, 13.06], [4.3, 6.35, 14.34], [4.3, 9.05, 14.9], [4.3, 2.72, 15.98], [4.3, 5.44, 16.92], [4.3, 8.16, 17.8], [4.3, 1.79, 18.65], [4.3, 4.53, 19.6], [4.3, 7.27, 20.55], [4.3, 0.89, 21.4], [4.3, 3.62, 22.29], [4.3, 6.34, 23.23], [7.16, 6.34, 2.92], [7.16, 3.62, 3.86], [7.17, 0.89, 4.76], [7.16, 7.28, 5.59], [7.16, 4.53, 6.53], [7.16, 1.8, 7.48], [7.2, 8.13, 8.42], [7.18, 5.45, 9.22], [7.15, 2.73, 10.15], [7.17, 9.06, 11.18], [7.24, 6.41, 11.72], [7.16, 3.66, 13.06], [7.16, 6.34, 14.31], [7.16, 9.06, 14.92], [7.17, 2.72, 15.98], [7.16, 5.44, 16.91], [7.17, 8.16, 17.79], [7.16, 1.79, 18.65], [7.16, 4.53, 19.6], [7.16, 7.27, 20.55], [7.16, 0.89, 21.4], [7.16, 3.62, 22.29], [7.16, 6.34, 23.23], [0.0, 4.57, 2.02], [0.0, 1.77, 2.97], [0.0, 8.18, 3.74], [0.0, 5.45, 4.73], [0.0, 2.7, 5.68], [0.0, -0.01, 6.6], [0.0, 6.34, 7.37], [0.0, 3.62, 8.35], [0.0, 0.94, 9.31], [0.01, 4.48, 11.07], [0.0, 1.86, 11.87], [0.0, 8.06, 13.05], [0.0, 1.86, 14.24], [0.0, 4.5, 15.06], [0.0, 7.29, 15.99], [0.0, 0.88, 16.8], [0.0, 3.62, 17.79], [0.0, 6.36, 18.74], [0.0, 0.0, 19.6], [0.0, 2.7, 20.46], [0.0, 5.44, 21.42], [0.0, 8.18, 22.4], [0.0, 1.77, 23.17], [0.0, 4.57, 24.13], [2.86, 4.57, 2.01], [2.86, 1.76, 2.98], [2.86, 8.18, 3.74], [2.87, 5.45, 4.73], [2.87, 2.7, 5.68], [2.85, -0.01, 6.56], [2.85, 6.37, 7.41], [2.87, 3.62, 8.34], [2.86, 0.88, 9.33], [2.92, 7.28, 10.12], [2.85, 4.51, 11.06], [2.87, 1.87, 11.89], [2.86, 8.04, 13.05], [2.87, 1.86, 14.25], [2.86, 4.49, 15.07], [2.87, 7.29, 16.03], [2.87, 0.88, 16.8], [2.86, 3.62, 17.79], [2.86, 6.36, 18.74], [2.86, 0.0, 19.6], [2.86, 2.7, 20.46], [2.86, 5.44, 21.41], [2.86, 8.18, 22.4], [2.86, 1.77, 23.17], [2.86, 4.57, 24.13], [5.73, 4.57, 2.01], [5.73, 1.76, 2.98], [5.73, 8.18, 3.74], [5.73, 5.45, 4.73], [5.73, 2.7, 5.68], [5.75, -0.01, 6.56], [5.75, 6.37, 7.4], [5.73, 3.62, 8.34], [5.74, 0.88, 9.34], [5.68, 7.28, 10.12], [5.75, 4.51, 11.06], [5.73, 1.87, 11.89], [5.74, 8.04, 13.05], [5.73, 1.86, 14.24], [5.74, 4.49, 15.07], [5.73, 7.29, 16.03], [5.73, 0.88, 16.8], [5.73, 3.62, 17.79], [5.73, 6.36, 18.74], [5.73, 0.0, 19.6], [5.73, 2.7, 20.46], [5.73, 5.44, 21.41], [5.73, 8.18, 22.4], [5.73, 1.77, 23.17], [5.73, 4.57, 24.13]], "top_of_the_easiest_route_A": [[1.43, 5.4, 0.0], [1.43, 2.71, 1.27], [1.43, 0.0, 1.85], [1.43, 0.0, 24.29], [1.43, 2.71, 24.87], [4.3, 5.4, 0.0], [4.3, 2.71, 1.27], [4.3, 0.0, 1.85], [4.3, 0.0, 24.29], [4.3, 2.71, 24.87], [7.16, 5.4, 0.0], [7.16, 2.71, 1.27], [7.16, 0.0, 1.85], [7.16, 0.0, 24.29], [7.16, 2.71, 24.87], [0.0, 1.01, 0.0], [0.0, 7.2, 1.18], [0.0, 7.2, 24.96], [2.86, 1.01, 0.0], [2.86, 7.2, 1.18], [2.86, 7.2, 24.96], [5.73, 1.01, 0.0], [5.73, 7.2, 1.18], [5.73, 7.2, 24.96], [1.44, 6.33, 2.92], [1.44, 3.6, 3.86], [1.44, 0.88, 4.73], [1.45, 7.24, 5.58], [1.44, 4.47, 6.56], [1.47, 1.75, 7.48], [1.48, 8.13, 8.3], [1.48, 5.38, 9.2], [1.43, 2.65, 10.23], [1.43, 9.04, 11.21], [1.47, 6.33, 11.78], [1.44, 3.72, 13.07], [1.41, 6.41, 14.33], [1.42, 9.12, 14.87], [1.39, 2.76, 15.96], [1.4, 5.5, 16.91], [1.41, 8.21, 17.8], [1.41, 1.82, 18.64], [1.4, 4.57, 19.6], [1.42, 7.3, 20.55], [1.42, 0.92, 21.4], [1.42, 3.64, 22.29], [1.43, 6.35, 23.22], [4.3, 6.33, 2.92], [4.31, 3.6, 3.86], [4.31, 0.88, 4.72], [4.31, 7.24, 5.58], [4.32, 4.47, 6.56], [4.31, 1.75, 7.49], [4.3, 8.14, 8.31], [4.3, 5.38, 9.21], [4.36, 2.66, 10.24], [4.39, 9.06, 11.25], [4.31, 6.32, 11.78], [4.28, 3.73, 13.07], [4.28, 6.4, 14.33], [4.27, 9.1, 14.88], [4.24, 2.8, 16.05], [4.28, 5.5, 16.92], [4.28, 8.21, 17.79], [4.28, 1.83, 18.65], [4.28, 4.56, 19.6], [4.28, 7.3, 20.54], [4.28, 0.92, 21.39], [4.29, 3.64, 22.28], [4.29, 6.35, 23.22], [7.17, 6.33, 2.92], [7.17, 3.6, 3.86], [7.17, 0.88, 4.73], [7.18, 7.23, 5.58], [7.18, 4.47, 6.57], [7.18, 1.74, 7.49], [7.18, 8.11, 8.29], [7.18, 5.39, 9.19], [7.2, 2.58, 10.35], [7.22, 8.85, 10.98], [7.19, 6.3, 11.77], [7.16, 3.74, 13.08], [7.14, 6.38, 14.33], [7.12, 9.16, 14.83], [7.15, 2.74, 15.91], [7.15, 5.49, 16.9], [7.14, 8.21, 17.79], [7.15, 1.82, 18.64], [7.15, 4.56, 19.6], [7.14, 7.29, 20.55], [7.15, 0.92, 21.4], [7.15, 3.64, 22.29], [7.15, 6.35, 23.23], [0.0, 4.56, 2.02], [0.0, 1.76, 2.96], [0.01, 8.16, 3.74], [0.01, 5.41, 4.75], [0.01, 2.67, 5.69], [0.03, -0.03, 6.51], [0.03, 6.32, 7.38], [0.0, 3.52, 8.42], [0.06, 0.82, 9.27], [0.08, 7.2, 10.04], [0.03, 4.5, 11.01], [-0.04, 8.06, 13.03], [0.06, 1.93, 14.08], [-0.01, 4.54, 15.06], [-0.03, 7.38, 16.0], [-0.03, 0.92, 16.77], [-0.03, 3.65, 17.76], [-0.02, 6.4, 18.74], [-0.02, 0.03, 19.61], [-0.02, 2.72, 20.45], [-0.01, 5.46, 21.42], [-0.01, 8.19, 22.4], [-0.0, 1.78, 23.17], [-0.0, 4.58, 24.13], [2.87, 4.56, 2.02], [2.87, 1.76, 2.96], [2.87, 8.16, 3.73], [2.88, 5.4, 4.74], [2.88, 2.67, 5.68], [2.89, -0.03, 6.5], [2.89, 6.31, 7.37], [2.89, 3.55, 8.38], [2.9, 0.87, 9.4], [2.9, 7.26, 10.09], [2.89, 4.4, 11.08], [2.88, 1.8, 11.95], [2.86, 8.1, 13.02], [2.85, 1.95, 14.27], [2.84, 4.58, 15.1], [2.84, 7.35, 16.02], [2.84, 0.92, 16.8], [2.82, 3.68, 17.8], [2.84, 6.4, 18.74], [2.85, 0.03, 19.59], [2.85, 2.73, 20.45], [2.85, 5.46, 21.41], [2.86, 8.19, 22.4], [2.86, 1.78, 23.17], [2.86, 4.58, 24.13], [5.73, 4.56, 2.02], [5.73, 1.76, 2.96], [5.74, 8.16, 3.74], [5.74, 5.41, 4.75], [5.74, 2.66, 5.69], [5.74, -0.03, 6.5], [5.74, 6.32, 7.38], [5.77, 3.52, 8.43], [5.74, 0.83, 9.31], [5.7, 7.22, 10.05], [5.76, 4.49, 11.01], [6.83, 1.34, 12.54], [5.76, 8.0, 13.03], [5.52, 2.01, 14.28], [5.7, 4.54, 15.09], [5.72, 7.36, 16.0], [5.71, 0.93, 16.78], [5.73, 3.66, 17.78], [5.72, 6.4, 18.74], [5.72, 0.04, 19.6], [5.72, 2.73, 20.45], [5.72, 5.46, 21.41], [5.72, 8.19, 22.4], [5.72, 1.78, 23.17], [5.72, 4.58, 24.13]]}, "run_times": ["search for forms and paths on the learned potential PET-MAD (167 atoms): 6,498 s on 16 vCPUs (AMD EPYC).", "r²SCAN relaxations of forms, paths and saddles in the DFT code, 21 runs (127 to 167 atoms): 82 to 2,273 s each on 8 vCPUs (AMD EPYC, Intel Xeon).", "search for forms and paths on the learned potential PET-MAD, 7 runs (127 to 167 atoms): 3 to 882 s each on 8 vCPUs (AMD EPYC, Intel Xeon).", "r²SCAN single point, with a search for lower electronic states, in the DFT code, 26 runs (127 to 168 atoms): 30 to 47 s each on one H200.", "PBEsol stresses of the perfect crystal, for its lattice, in the DFT code (2 atoms): 5 s on 16 vCPUs (AMD EPYC).", "PBEsol single point, with a search for lower electronic states, in the DFT code, 7 runs (127 to 168 atoms): 18 to 25 s each on one H200.", "RPBE stresses of the perfect crystal, for its lattice, in the DFT code (2 atoms): 7 s on 16 vCPUs (AMD EPYC).", "RPBE single point, with a search for lower electronic states, in the DFT code, 6 runs (127 to 168 atoms): 18 to 22 s each on one H200.", "RPBE single point, with a search for lower electronic states, in the DFT code (128 atoms): 18 s on one H100."]}